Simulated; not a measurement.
{"material": "Pa-3 MgTe₂(100) on Pnnm OsSb₂(101)", "family": "junctions of semiconductors and insulators", "design": {"substrate": "OsSb2", "film": "MgTe2", "fit": 1}, "method": "One abrupt interface between two stoichiometric slabs in vacuum, at 0 K, with the film strained to the substrate. Indices are on the axes of each space group's standard setting. Each crystal was relaxed beforehand in r²SCAN+rVV10 in VASP. The learned potential PET-MAD ranked its faces and endings, and with D3 chose the arrangement, and but for magnetic metals and some other magnets set the film's thinning and inner displacements and each slab's far face, which DFT holds as they are. r²SCAN+rVV10 in our DFT code (PAW, 480 eV, dipole correction) relaxed up to 6 Å on each side of the interface, and the same atoms of each slab alone, for up to three pairs of endings. The values are those of the pair with the highest work of separation less the cost of its two cuts, which is the potential's less what the bare slabs gain in DFT. Band edges are those of the unstrained bulk crystals in HSE06, plus any spin–orbit shift from r²SCAN in VASP, lined up by the atoms' potentials in each slab's middle, and followed to the interface along any field there.", "check_against_measurements": {"summary": "The valence offsets were compared with published measurements on 103 pairs, whatever face was measured, and the conduction offsets on 40, many of them derived from measured gaps. They were 0.91 and 0.93 eV off (root mean square). Half of the valence offsets were within 0.38 eV, but 19 missed by over 1 eV, and the worst by 3.9 eV. Sorted afterwards, those with a face that is said to be made neutral by a partly filled plane, or with a warning of a field, did no better than predicting no change, and those with a gap of over 6 eV were about 1.2 eV off. The work and the dipole are unchecked. About a fifth of the library was added after this comparison: most of its magnets, ordered alloys and semimetals, every crystal of over 24 atoms, and those with Pr, Nd or a noble gas.", "properties": {"valence offset": {"bar": "missed, with a mean error in a change of 0.92 eV, against a bar of 0.35 and 1.76 for predicting no change", "least_change_taken_as_resolved": "0.95 eV"}, "conduction offset": {"bar": "missed, with a mean error in a change of 0.70 eV, against a bar of 0.35 and 1.42 for predicting no change", "least_change_taken_as_resolved": "0.95 eV"}}}, "warnings": ["Nothing tests how far the two crystals would react in time, or whether this interface could be grown. Other faces, endings or oxygen contents can give very different values."], "caution": "Some of these results are doubtful; see the notes after them.", "substrate": {"formula": "OsSb2", "space_group": "Pnnm", "lattice_lengths_A": [5.95, 6.703, 3.226], "face": "(101)", "cells_in_the_ending": 1, "outer_planes_before_relaxing": "Sb₂, Os₂ at 0.5 Å, Sb₂ at 1.0 Å, Sb₂ at 2.8 Å", "on_the_relaxed_bare_face": "each element's outermost atom lies at a depth of 0.0 Å for Sb and 0.6 Å for Os", "hse06_gap_eV": 0.88, "r2scan_rvv10_gap_without_spin_orbit_coupling_eV": 0.51, "spin_orbit_coupling_included": true, "bare_ionisation_energy_eV": 5.02, "bare_electron_affinity_eV": 4.13}, "film": {"formula": "MgTe2", "space_group": "Pa-3", "lattice_lengths_A": [7.043, 7.043, 7.043], "face": "(100)", "cells_in_the_ending": 1, "outer_planes_before_relaxing": "Te₂, Mg₂ at 0.8 Å, Te₂ at 1.6 Å", "on_the_relaxed_bare_face": "each element's outermost atom lies at a depth of 0.0 Å for Te and 1.2 Å for Mg", "note": "The lattice lengths are the unstrained crystal's, and the bare levels the strained film's.", "hse06_gap_eV": 1.74, "r2scan_rvv10_gap_without_spin_orbit_coupling_eV": 1.33, "spin_orbit_coupling_included": true, "bare_ionisation_energy_eV": 5.44, "bare_electron_affinity_eV": 3.7}, "fit": "1 cell of MgTe₂(100) on 1 of OsSb₂(101), with [001] along [010], in 45.4 Å² and 90 atoms; the film is strained by −3.9% and −4.8% in the plane and +3.5% along its normal", "values": {"valence_offset_eV": -0.49, "conduction_offset_eV": 0.37, "work_of_separation_J_per_m2": 1.04, "shortest_distance_across_A": 2.67, "interface_dipole_eV": -0.07, "alignment": "straddling (type I), with the lower conduction edge in OsSb₂ and the higher valence edge in OsSb₂"}, "standard_errors": {}, "definitions": {"valence_offset_eV": "The film's valence edge less the substrate's.", "conduction_offset_eV": "The film's conduction edge less the substrate's.", "work_of_separation_J_per_m2": "The energy to part the interface into two relaxed slabs, with the film still strained.", "shortest_distance_across_A": "The shortest distance between an atom of the substrate and one of the film.", "interface_dipole_eV": "How far joining raises the film's levels against the substrate's, from where a common vacuum level puts them."}, "search": ["the learned potential PET-MAD, with D3's dispersion, relaxed 32 placings, and has a work of separation of 1.15 J/m² for this one", "OsSb₂ ends, before relaxing and in one cell of its face, in Sb₂, Os₂ at 0.5 Å, Sb₂ at 1.0 Å, Sb₂ at 2.8 Å", "MgTe₂ ends, before relaxing and in one cell of its face, in Te₂, Mg₂ at 0.8 Å, Te₂ at 1.6 Å"], "other_endings": [], "bonding": "shortest distance across 2.67 Å (Te–Os, the film's atom first); contacts within 1.17 times their covalent radii and 0.7 Å of both atoms' shortest: Te–Os 4.4 per nm² at 2.67–2.69 Å, Mg–Sb 2.2 per nm² at 2.97 Å, Te–Sb 2.2 per nm² at 3.07 Å", "structure": {"cell_A": [[6.703, 0.0, 0.0], [0.0, 6.768, 0.0], [0.0, 0.0, 60.48]], "symbols": "Sb Sb Os Os Sb Sb Sb Sb Os Os Sb Sb Sb Sb Os Os Sb Sb Sb Sb Os Os Sb Sb Sb Sb Os Os Sb Sb Sb Sb Os Os Sb Sb Sb Sb Os Os Sb Sb Sb Sb Os Os Sb Sb Te Te Mg Mg Te Te Te Te Mg Mg Te Te Te Te Mg Mg Te Te Te Te Mg Mg Te Te Te Te Mg Mg Te Te Te Te Mg Mg Te Te Te Te Mg Mg Te Te", "substrate_atoms": 48, "positions_from_the_learned_potential_A": [[2.37, 3.09, 7.0], [0.98, 6.47, 7.01], [0.08, 4.12, 7.58], [3.26, 0.74, 7.58], [4.32, 5.11, 7.75], [5.73, 1.72, 7.75], [2.4, 1.54, 9.83], [0.95, 4.92, 9.83], [6.69, 2.47, 10.31], [3.37, 5.86, 10.31], [4.3, 3.46, 10.78], [5.76, 0.07, 10.78], [2.4, 6.74, 12.62], [0.95, 3.35, 12.62], [0.0, 0.92, 13.14], [3.35, 4.3, 13.14], [4.3, 1.87, 13.65], [5.76, 5.25, 13.65], [2.4, 5.2, 15.46], [0.95, 1.82, 15.46], [0.0, 6.15, 15.97], [3.35, 2.76, 15.97], [4.3, 0.33, 16.49], [5.76, 3.71, 16.49], [2.4, 3.66, 18.29], [0.95, 0.28, 18.29], [0.0, 4.61, 18.81], [3.35, 1.23, 18.81], [4.3, 5.56, 19.32], [5.76, 2.18, 19.32], [2.4, 2.13, 21.13], [0.95, 5.51, 21.13], [0.0, 3.07, 21.64], [3.35, 6.46, 21.64], [4.3, 4.02, 22.16], [5.76, 0.64, 22.16], [2.42, 0.57, 23.99], [0.94, 3.96, 23.97], [0.02, 1.53, 24.47], [3.35, 4.92, 24.47], [4.32, 2.48, 25.0], [5.75, 5.85, 25.01], [2.35, 5.71, 26.91], [0.96, 2.43, 26.82], [6.66, 0.04, 27.25], [3.4, 3.36, 27.23], [4.22, 0.85, 27.79], [5.84, 4.34, 27.93], [5.23, 6.27, 53.47], [1.87, 4.37, 53.48], [6.07, 3.78, 52.31], [2.72, 0.09, 52.31], [0.08, 1.01, 51.76], [3.43, 2.86, 51.77], [3.51, 6.21, 49.67], [0.16, 4.42, 49.67], [2.75, 3.57, 48.94], [6.1, 0.29, 48.94], [1.97, 1.0, 48.03], [5.32, 2.86, 48.04], [5.32, 6.24, 46.09], [1.97, 4.39, 46.09], [6.08, 3.62, 45.25], [2.73, 0.24, 45.24], [0.14, 1.0, 44.39], [3.48, 2.86, 44.39], [3.49, 6.24, 42.45], [0.14, 4.39, 42.45], [2.73, 3.62, 41.6], [6.08, 0.23, 41.6], [1.97, 1.0, 40.75], [5.32, 2.86, 40.75], [5.32, 6.24, 38.8], [1.97, 4.39, 38.81], [6.08, 3.62, 37.96], [2.73, 0.24, 37.95], [0.14, 1.0, 37.1], [3.48, 2.86, 37.1], [3.49, 6.24, 35.16], [0.14, 4.39, 35.16], [2.73, 3.64, 34.33], [6.09, 0.22, 34.31], [1.98, 1.03, 33.48], [5.32, 2.83, 33.48], [5.34, 6.18, 31.55], [1.87, 4.43, 31.64], [6.09, 3.53, 30.69], [2.82, 0.17, 30.76], [0.29, 0.83, 29.79], [3.38, 2.84, 29.88]], "relaxed_positions_A": [[2.37, 3.09, 7.0], [0.98, 6.47, 7.01], [0.08, 4.12, 7.58], [3.26, 0.74, 7.58], [4.32, 5.11, 7.75], [5.73, 1.72, 7.75], [2.4, 1.54, 9.83], [0.95, 4.92, 9.83], [6.69, 2.47, 10.31], [3.37, 5.86, 10.31], [4.3, 3.46, 10.78], [5.76, 0.07, 10.78], [2.4, 6.74, 12.62], [0.95, 3.35, 12.62], [0.0, 0.92, 13.14], [3.35, 4.3, 13.14], [4.3, 1.87, 13.65], [5.76, 5.25, 13.65], [2.4, 5.2, 15.46], [0.95, 1.82, 15.46], [0.0, 6.15, 15.97], [3.35, 2.76, 15.97], [4.3, 0.33, 16.49], [5.76, 3.71, 16.49], [2.4, 3.66, 18.29], [0.95, 0.28, 18.29], [0.0, 4.61, 18.81], [3.35, 1.23, 18.81], [4.3, 5.56, 19.32], [5.76, 2.18, 19.32], [2.4, 2.13, 21.13], [0.95, 5.51, 21.13], [0.0, 3.07, 21.64], [3.35, 6.46, 21.64], [4.3, 4.02, 22.16], [5.76, 0.64, 22.16], [2.42, 0.57, 23.97], [0.96, 3.96, 23.96], [0.03, 1.53, 24.47], [3.35, 4.93, 24.49], [4.33, 2.48, 24.95], [5.76, 5.85, 24.99], [2.32, 5.69, 26.91], [0.99, 2.42, 26.81], [6.67, 0.05, 27.26], [3.42, 3.37, 27.22], [4.25, 0.89, 27.63], [5.82, 4.35, 27.89], [5.17, 6.26, 53.55], [1.81, 4.36, 53.56], [6.02, 3.77, 52.38], [2.66, 0.07, 52.38], [0.03, 1.0, 51.84], [3.37, 2.85, 51.85], [3.46, 6.2, 49.74], [0.11, 4.41, 49.74], [2.69, 3.56, 49.01], [6.05, 0.27, 49.01], [1.91, 0.99, 48.11], [5.27, 2.84, 48.11], [5.26, 6.23, 46.16], [1.91, 4.38, 46.17], [6.02, 3.61, 45.32], [2.67, 0.23, 45.32], [0.09, 0.99, 44.47], [3.43, 2.85, 44.47], [3.43, 6.23, 42.52], [0.09, 4.37, 42.52], [2.67, 3.61, 41.67], [6.03, 0.22, 41.67], [1.91, 0.99, 40.82], [5.27, 2.84, 40.82], [5.26, 6.23, 38.88], [1.91, 4.38, 38.88], [6.02, 3.61, 38.03], [2.67, 0.23, 38.03], [0.09, 0.99, 37.18], [3.43, 2.85, 37.18], [3.43, 6.23, 35.24], [0.09, 4.37, 35.24], [2.68, 3.64, 34.37], [6.02, 0.2, 34.36], [1.91, 1.02, 33.56], [5.27, 2.83, 33.53], [5.3, 6.19, 31.55], [1.84, 4.4, 31.66], [6.06, 3.53, 30.74], [2.74, 0.2, 30.9], [0.27, 0.86, 29.78], [3.4, 2.83, 29.85]], "largest_force_eV_per_A": 0.069}, "notes_on_the_results": {"warnings": ["Alone, the slab of OsSb₂ has states deep in its gap, as a face that isn't fully reconstructed does. Its bare levels, the dipole and the work may therefore be far from a real surface's, and so may the line-up where the crystals hardly bond.", "The joined cell has next to no gap in r²SCAN, so the offsets depend on how the states there are filled."]}, "run_times": ["structure search with the learned potential PET-MAD and D3 (90 atoms): 189 s on 16 vCPUs (AMD EPYC).", "r²SCAN+rVV10 potentials and edges of a bulk crystal in our DFT code, 2 runs (6 to 12 atoms): 4 to 6 s each on 16 vCPUs (AMD EPYC).", "HSE06 band edges of a bulk crystal in our DFT code, 2 runs (6 to 12 atoms): 11 to 18 s each on 16 vCPUs (AMD EPYC).", "r²SCAN+rVV10 relaxation of a slab in our DFT code, 3 runs (42 to 90 atoms): 130 to 1,146 s each on 16 vCPUs (AMD EPYC, Intel Xeon).", "r²SCAN+rVV10 single point of a slab in our DFT code, 3 runs (42 to 90 atoms): 67 to 232 s each on 16 vCPUs (Intel Xeon)."]}